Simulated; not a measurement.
{"title": "Diffusion of Ir through Mo₃Si, as an interstitial", "series": ["Guests in Mo₃Si, between the sites", "Ir in silicides, between the sites"], "method": "Plane-wave PAW DFT in our DFT code, in a neutral periodic cell of the ideal crystal, of fixed size, at 0 K, with no zero-point energy or spin–orbit coupling. The learned potential PET-MAD-S 1.6 proposed starting structures, and gives none of the values. r²SCAN relaxed them with quicker settings: a 2×2×2 k-mesh, a smearing of 0.2 eV, coarser grids, larger cores for a host's late metals, and plane waves that fade out around 390 eV. r²SCAN's energies are single points at those structures, on a 5×5×5 mesh (interpolated from a coarser one) with that cutoff at 570 eV and a search for lower electronic and magnetic states, and are extrapolated from a smearing of 0.1 eV to none. PBEsol, RPBE and optB86b-vdW gave single points on the coarse mesh, with spin only where r²SCAN has moments and with those structures stretched to each one's own lattice, and take r²SCAN's correction for the mesh.", "search": "The potential found 9 forms and tried 51 paths between them. r²SCAN then made 28 relaxations, screened the saddles that could matter by single points, and made 14 climbing-image elastic bands, from bent starts. No saddle's vibrations were calculated. The search lets the guest push out a host atom that stays near, but adds no other defect to the ideal crystal. This is diffusion through the perfect lattice, while in a real film grain boundaries are often much faster.", "definitions": "The migration barrier is the highest saddle of the lowest path found on which the guest can travel without end, over the defect's lowest form. The highest saddle over the guest's own element is the solution energy plus the barrier. The guest comes from face-centred cubic Ir. A relaxation volume is by how much the defect would swell a free crystal, and directions are on the conventional cell's three axes.", "known_errors": "Interstitials' barriers in compounds haven't been checked against measurements. In tests, a final mesh 1.6 times as dense moved 9 barriers by 0.01 eV on average (0.4% of their size, and 0.03 eV at most), and 21 vacancies' formation energies by 0.03 eV on average (1.4% of their size, and 0.13 eV at most). Cells of twice the size moved 14 barriers by 0.09 eV on average (3.0% of their size, and 0.39 eV at most), and 12 vacancies' formation energies by 0.07 eV on average (2.3% of their size, and 0.29 eV at most). VASP in our DFT code's place moved 7 barriers by 0.01 eV on average (0.3% of their size, and 0.02 eV at most), and 4 vacancies' formation energies by 0.01 eV on average (0.3% of their size, and 0.02 eV at most). The search can miss a lower path or form. Of 53 routes that a test searched again, twice as hard and with other potentials, 4 ended with a saddle or a resting form over 0.1 eV lower, and 2 with one that much higher, by up to 23% of the barrier. ", "host": {"name": "Mo₃Si", "structure": "Cr₃Si type (A15)", "space_group": "Pm-3n (223)", "r²SCAN lattice constants, Å": [4.884, 4.884, 4.884], "r²SCAN bulk modulus, GPa": 264, "supercell": "128 sites, at least 13.81 Å from their images", "formation energy, eV per atom": {"r²SCAN": -0.33, "PBEsol": -0.37, "RPBE": -0.31, "optB86b-vdW": -0.31}, "r²SCAN mean Bader charges, e": {"Mo": 0.2, "Si": -0.62}, "r²SCAN chemical potentials, in eV from the pure elements'": {"Mo-rich": {"Mo": 0.0, "Si": -1.32}, "Si-rich": {"Mo": -0.44, "Si": 0.0}}}, "values": {"migration barrier, eV": {"r²SCAN": 1.49, "PBEsol": 1.47, "RPBE": 1.44, "optB86b-vdW": 1.42}, "solution energy, eV": {"r²SCAN": 5.78, "PBEsol": 5.82, "RPBE": 5.28, "optB86b-vdW": 5.51}, "highest saddle over the guest's own element, eV": {"r²SCAN": 7.27, "PBEsol": 7.28, "RPBE": 6.72, "optB86b-vdW": 6.93}, "directions": "That barrier is for travel in all three dimensions.", "agreement": "r²SCAN, PBEsol, RPBE and optB86b-vdW put the migration barrier from 1.42 to 1.49 eV, a spread of 5% of r²SCAN's value."}, "rates": {"about": "Each is log₁₀ of a rate in s⁻¹, as ν exp(−E/kT) with that functional's energy. ν is 2 THz, the frequency in a sine-shaped well of the limiting hop's r²SCAN height, length and mass. That leaves out the entropy and the number of equivalent hops, which can add two or more decades, and an error of 0.1 eV is 0.75 decades at 400 °C.", "one interstitial's passages over the highest saddle": {"100 °C": {"r²SCAN": -7.9, "PBEsol": -7.5, "RPBE": -7.1, "optB86b-vdW": -6.8}, "400 °C": {"r²SCAN": 1.1, "PBEsol": 1.3, "RPBE": 1.5, "optB86b-vdW": 1.7}, "800 °C": {"r²SCAN": 5.3, "PBEsol": 5.4, "RPBE": 5.6, "optB86b-vdW": 5.6}}}, "the lowest form, in r²SCAN": {"form": "The guest lies off the sites, 0.99 Å from the nearest. Empty or shared site: Mo (1.0 Å from the guest). An atom of Mo (2.9 Å from the guest) stands on a site of Si. An atom of Si lies off the sites, 2.13 Å from the guest.", "guest's nearest atoms' distances, Å": {"Si": [2.13, 2.25, 2.7], "Mo": [2.48, 2.57, 2.64, 2.64, 2.67]}, "guest's Bader charge, e": -2.21, "guest's Bader volume, Å³": 19.1, "guest's moment, μB": 0.0, "relaxation volume, Å³": 24.0, "atoms around the guest (x y z from it, Å)": "Si 0.01 2.06 0.55; Si 1.41 -1.74 0.25; Mo -1.39 -1.73 -1.09; Mo -1.33 -1.67 1.43; Mo 1.25 -0.32 -2.30; Mo 2.41 1.05 0.24; Mo -2.46 1.02 0.19; Si -1.25 0.92 -2.21; Mo 1.23 -0.27 2.62; Mo -1.19 0.94 2.53; Mo 1.18 2.18 -2.13"}, "the highest saddle, in r²SCAN": {"on a hop in which": "the guest moves 2.19 Å and an atom of Si moves 2.15 Å", "guest's nearest atoms' distances, Å": {"Si": [2.08], "Mo": [2.46, 2.46, 2.46, 2.69, 2.7]}, "guest's Bader charge, e": -1.81, "guest's Bader volume, Å³": 18.6, "guest's moment, μB": 0.0, "relaxation volume, Å³": 25.9, "atoms around the guest (x y z from it, Å)": "Si -1.19 -1.20 1.21; Mo -0.49 2.26 -0.85; Mo 0.86 -0.50 -2.25; Mo 2.26 0.85 0.49; Mo -1.68 -0.43 -2.06; Mo -0.43 2.06 1.69; Mo 2.07 -1.69 0.43; Mo -2.86 0.75 0.44; Mo 0.76 -0.44 2.87; Mo -0.44 -2.87 -0.75; Si 2.01 2.01 -2.01"}, "path": {"about": "Energies here are r²SCAN's with the quicker settings, over form A, which is the lowest with the final ones. These hops can be repeated without end, and each round advances the guest by 2.44 Å along [0 1 0] on average.", "forms": {"A": {"energy, eV": 0.0, "form": "The guest lies off the sites, 0.99 Å from the nearest. Empty or shared site: Mo (1.0 Å from the guest). An atom of Mo (2.9 Å from the guest) stands on a site of Si. An atom of Si lies off the sites, 2.13 Å from the guest."}, "B": {"energy, eV": 0.48, "form": "The guest is on a site of Si, 0.1 Å from its centre. Empty or shared site: Mo (2.8 Å from the guest). An atom of Si (2.3 Å from the guest) lies off the sites, 2.3 Å from an atom of Mo. An atom of Mo (3.9 Å from the guest) lies off the sites, 2.3 Å from an atom of Si."}, "C": {"energy, eV": 0.6, "form": "The guest is on a site of Si, 0.08 Å from its centre. An atom of Si (2.3 Å from the guest) lies off the sites, 2.25 Å from an atom of Si."}, "D": {"energy, eV": 0.66, "form": "The guest lies off the sites, 1.72 Å from the nearest."}}, "hops": [{"from": "B", "to": "C", "in which": "an atom of Mo moves 0.88 Å and an atom of Si moves 0.87 Å", "top, eV": 0.7}, {"from": "C", "to": "D", "in which": "the guest moves 2.19 Å and an atom of Si moves 2.15 Å", "top, eV": 1.49}, {"from": "D", "to": "C", "in which": "the guest moves 2.19 Å and an atom of Si moves 2.15 Å", "top, eV": 1.49}, {"from": "C", "to": "B", "in which": "an atom of Mo moves 0.88 Å and an atom of Si moves 0.87 Å", "top, eV": 0.7}, {"from": "B", "to": "B", "in which": "an atom of Mo moves 1.76 Å and an atom of Si moves 1.22 Å", "top, eV": 1.23}]}, "run_times": ["r²SCAN relaxation of the perfect supercell, in our DFT code (128 atoms): 153 s on 16 vCPUs (Intel Xeon).", "r²SCAN single points at the full cutoff, on the fine mesh with a search for lower electronic states, and on the coarse mesh, in our DFT code, 4 runs (128 to 129 atoms): 49 to 60 s each on one H100.", "single points in PBEsol, RPBE, optB86b-vdW, in our DFT code, 2 runs (128 to 129 atoms): 19 to 27 s each on one H100.", "relaxations of a reference crystal or molecule in each functional, in our DFT code, 8 runs (1 to 8 atoms): 8 to 32 s each on 8 vCPUs (AMD EPYC, AMD EPYC 9755, Intel Xeon).", "a search for forms and paths with the learned potential PET-MAD-S 1.6, which only proposes structures (129 atoms): 1,470 s on 8 vCPUs (Intel Xeon).", "a stretch of the search for the lowest path, which is many r²SCAN relaxations and elastic bands, in our DFT code (129 atoms): 574 s on one H100."]}